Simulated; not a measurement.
{"formula": "HfNb3O6", "space_group": "R-3", "property": "orbital make-up of the electronic states", "method": {"name": "r²SCAN, with Löwdin's projections of the states", "program": "our DFT code", "known_error": "In our tests on 61 crystals, our DFT code and VASP agreed within 0.05 eV on a centre and 1 point on a share nine times in ten, but another choice of orbitals often changes a share by 10 to 60% of itself, and typically moves a centre by 0.1 eV, or by 0.3 for an early metal's d and 0.7 for a metal's p."}, "notes": ["Our DFT code projects the states on free atoms' orbitals, made orthogonal by Löwdin's method, and our own script averages over energy, so counts and shares are approximate.", "A shell's centre is the mean energy of the middle 80% of its filled states, over all its element's atoms, and its marks are the means around their 10% and 90% points. Its count includes its share of the bonds, so a formally empty shell has one too.", "What a shell has below the lowest energy that is counted, as in the 2s bands of N, O and F, is left out, so its count can be short.", "Energies are from the valence-band top, and states are counted down to −12 eV. A shell may have gaps between its marks, so its centre is a mean and needn't be a level. Weight in a distant band can pull a mark far out, and the centre too.", "The shares of the highest filled and the lowest empty state are means over any states that are degenerate with them. Those within 0.3 eV can differ, since a flatter band nearby can outweigh that state.", "The rest of the states lies in shells that aren't named, such as most elements' outer s, or in no orbital, as between the atoms. Most metals' empty p shells aren't projected on, so their neighbours' counts and shares take in part of that weight.", "These states are calculated without spin–orbit coupling, which would split Hf 5d.", "The remaining notes are on the crystal's structure and ground state.", "The gap in r²SCAN is typically 20 to 30% too narrow, by our tests."], "values": {"filled_shells": {"Hf 5d": {"electrons_per_atom": 1.7, "centre_eV": -5.93, "lower_mark_eV": -7.0, "upper_mark_eV": -3.5}, "Nb 4d": {"electrons_per_atom": 3.3, "centre_eV": -2.88, "lower_mark_eV": -6.8, "upper_mark_eV": -0.4}, "O 2p": {"electrons_per_atom": 4.9, "centre_eV": -5.1, "lower_mark_eV": -6.8, "upper_mark_eV": -3.5}}, "shares_within_0.3_eV_of_the_valence_band_top_percent": {"Nb 4d": 78, "O 2p": 15, "Hf 5d": 2, "the rest": 5}, "shares_within_0.3_eV_of_the_conduction_band_bottom_percent": {"Nb 4d": 61, "O 2p": 23, "Hf 5d": 11, "the rest": 6}, "shares_of_the_highest_filled_state_percent": {"Nb 4d": 77, "O 2p": 13, "Hf 5d": 2, "the rest": 8}, "shares_of_the_lowest_empty_state_percent": {"Nb 4d": 64, "O 2p": 18, "Hf 5d": 13, "the rest": 5}}, "structure": {"cell": {"a": 8.152, "c": 14.552}, "sites": [["Hf", "6c", 0, 0, 0.2246], ["Nb", "18f", 0.0212, 0.21, 0.4226], ["O", "18f", 0.0222, 0.204, 0.6726], ["O", "18f", 0.0818, 0.5044, 0.8305]], "relaxed_in": "r²SCAN", "starting_structure": "a guess, made by putting other elements into another crystal's structure, and relaxing or resizing it with learned potentials"}, "ground_state": {"method": "r²SCAN", "program": "our DFT code", "energy_above_hull_meV_per_atom": 0, "magnetic_order": "none"}, "run_times": {"this_property": ["Our DFT code, r²SCAN single point with density of states (20 atoms, 4×4×4 k-mesh, 9×9×9 k-mesh for the density of states): 17 s on 16 vCPUs (AMD EPYC)."]}}